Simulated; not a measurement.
{"series": "Thermal ALD on RuAl(110) with Al(CH3)3 and then H2", "what_changes": "the metal's precursor", "about": "These values are gathered from the members' own records, and the series may have further members that aren't given here. A pair of members is compared in the methods that have both. The methods disagree on it if two put it in opposite orders, each by more than any stated margin, and it's otherwise too close to tell if one is within that margin. Signs are counted likewise. A percentage is null where the mean size is within the margin. Agreement between methods doesn't show that they're right.", "quantities": [{"quantity": "the lowest temperature at which the film grows, limited or not, in K", "methods_and_checks": ["Our own mean-field simulations of thermal ALD on one face of the film, every 25 °C from 50 to 650 °C, with rate constants from plane-wave DFT: rev-vdW-DF2's structures and vibrations, and each functional's single points. Doses are 10 Pa of the precursor for 2 s and 100 Pa of each co-reactant for 10 s. optB88-vdW is close kin to rev-vdW-DF2, and RPBE has no dispersion, which can give a molecule a false barrier to landing. The model has only the film's own surface and buries free carbon only where a quantity says so, so it can miss the decomposition that ends a real window. It assumes that by-products never return, so that an uphill cycle can run, that a dose of Si or B limits itself, and that just one layer of a compound film can react in a cycle, and mixes freely. It also assumes that H and a co-reactant's own species don't crowd the precursor's, though in DFT's layers they do. Many windows rest on that, so a note gives rev-vdW-DF2's value with shared crowding where it differs. Each cycle has its own list of steps, whose choice can change a carbon-bearing precursor's growth hundreds of times, and decide whether there is any. A full layer can jam, since a step's products need their whole size in it, which can give a false lack of growth. Growth can be very sensitive to those sizes: making one residue 7% smaller cut one cycle's a hundredfold, and giving fragments that differ only in H their own sizes, in place of one, moved some onsets by over 200 K, in several functionals alike. Growth counts as the film's where it's near its composition, the precursor doesn't go on depositing with its residues, and no one foreign solid stays favoured, with over one atom a nm² of its foreign elements on the face, through all the doses (in unlimited growth, the precursor's) of the last cycle, or of most of the last ones where they swing. One usually is after some dose, so a real film may be impure. Growth doesn't count as self-limited where a longer dose of the precursor, or of a co-reactant with Al or Zn, was found to raise the deposit steeply, to several layers. All four functionals put every checked deposition from a halide, a carbonyl or RuO4 too far uphill, by about half of its enthalpy's mean size, so a lack of growth, or etching, may be false even where they agree. This model missed our pass mark against published processes (70% of each outcome right, and temperatures within 50 K, better than guessing their median and 75% in order). So did an earlier version, whose cases guided its changes. It ran at its own doses, on flat faces, and is fitted to no case, but wasn't built blind to any. Growth counted, self-limited or not, at any temperature that the paper tried, unless one foreign solid stayed favoured. The figures are rev-vdW-DF2's. Its new cases are too few for a pass. Of 6 processes that grew the metal, it grew it in 3, but all of those are just old cases with one more dose. In 6 that grew an oxide or a nitride, it grew no metal, but nothing else either. For 7 precursors, its temperatures of decomposition were a mean 219 K from the published ones (42% of the absolute temperature; +162 K with its sign), or 120 K (23%; +40 K) if their carbon can become graphite, against 85 K for guessing their median. Many of the published ones are only upper bounds, and one is disputed. On the old cases, which are no test of the changes, it grew the metal in 19 of the 24 that did (RPBE in 4, and rev-vdW-DF2 in 2 if every adsorbate crowds every other), and wrongly in 3 of the 11 that didn't. It was off by 78 K (16%; +58 K) in 18 lowest reported temperatures of growth, against 47 K for guessing, and by 267 K (50%; +255 K) in 8 of decomposition, or 126 K (24%; +37 K) with graphite, against 86 K. Temperatures outside 50 to 650 °C count as those ends, and without graphite 9 of the 15 precursors didn't decompose below 650 °C. Most of the processes that grew the metal burn the ligands of Ru, Rh or Ir, and none confirms the model's growth from a chloride, or of a silicide or an aluminide. The model also missed our pass mark on published processes for Co, Cu, Ni, Pt, W and four nitrides, with no silicide or aluminide among them. They were listed beforehand, but the model was then changed after runs on closely related cycles, and a few weren't calculated. In rev-vdW-DF2 it grew the metal in 13 of 15 that did (7 if every adsorbate crowds every other, and 4 in RPBE), though two of those were only a Cu precursor's own decomposition. The count stayed at 13 until more of nitrogen's steps were added, which made it 14, but that came after these results had been seen, so the gain is no test. It grew the metal in just 2 of 12 more that had been set aside as poorer tests. It grew a conducting nitride in 2 of 10 that did, and only from 450 °C. Of 28 that gave an oxide, another nitride or nothing, it wrongly grew the conductor in 11 (4 with that crowding), and nothing in 14. With O₂ or O₃ as the only co-reactant, all 12 processes of Co, Cu, Ni and W really gave oxides, but it gave the metal in 7. It was off by a mean 122 K (23% of the absolute temperature; +89 K with its sign) in 11 lowest reported temperatures of growth, most of all on the nitrides, against 79 K for guessing their median. In 11 temperatures of decomposition, many only bounds and none on Cu or Ni, it was off by 264 K (51%; +264 K), or 135 K (26%; +84 K) with graphite, against 66 K. Those figures count as 650 °C the 2 that didn't grow below that, and the 7 that didn't decompose (1 with graphite)."], "members": [{"member": "Ru(C6H6)(chd)", "note": "None up to 923 K in rev-vdW-DF2, r²SCAN+rVV10, optB88-vdW and RPBE. The precursor's carbon has no sink in the model's main runs, so any that stays shuts the face, and limits the growth by assumption. A lack of deposition by the precursor alone, or a window's upper end, is therefore no sign that it's stable. In the other limit, if its carbon can also become graphite with no barrier, which may be too easy, the precursor alone first goes on depositing at 250 °C in rev-vdW-DF2. Only bare C atoms and chains become graphite, so any other fragments can jam the face, and delay that by over 100 K. At 375 °C in r²SCAN+rVV10; 325 °C in optB88-vdW, where no growth is given, Ru starts to deposit within 200 more cycles, though perhaps not as the pure film. A functional was run so long at one temperature at most, so growth may start late at others too. At 400 °C in r²SCAN+rVV10 the cycles don't settle, but swing, and their mean is given. Such swings need the model's uniform layer, and may not be real."}, {"member": "Ru(CO)5", "note": "None up to 923 K in rev-vdW-DF2, r²SCAN+rVV10, optB88-vdW and RPBE. The cycles already deposit from 398 K in rev-vdW-DF2 (solid C), 448 K in r²SCAN+rVV10 (solid C) and 398 K in optB88-vdW (solid C), and only the favouring of that solid keeps this from counting. How much of it would form wasn't calculated. Any metal from the precursor by itself grows at this compound face's rates, though it would soon cover the face, so such growth may be false. The precursor's carbon has no sink in the model's main runs, so any that stays shuts the face, and limits the growth by assumption. A lack of deposition by the precursor alone, or a window's upper end, is therefore no sign that it's stable. In the other limit, if its carbon can also become graphite with no barrier, which may be too easy, the precursor alone first goes on depositing at 125 °C in rev-vdW-DF2. Only bare C atoms and chains become graphite, so any other fragments can jam the face, and delay that by over 100 K."}, {"member": "Ru(EtCp)2", "note": "None up to 923 K in rev-vdW-DF2, r²SCAN+rVV10, optB88-vdW and RPBE. The precursor's carbon has no sink in the model's main runs, so any that stays shuts the face, and limits the growth by assumption. A lack of deposition by the precursor alone, or a window's upper end, is therefore no sign that it's stable. In the other limit, if its carbon can also become graphite with no barrier, which may be too easy, the precursor alone first goes on depositing at 225 °C in rev-vdW-DF2. Only bare C atoms and chains become graphite, so any other fragments can jam the face, and delay that by over 100 K."}, {"member": "Ru(Me-amd)2(CO)2", "note": "None up to 923 K in rev-vdW-DF2, r²SCAN+rVV10, optB88-vdW and RPBE. With shared crowding, 573 K. As the precursor lands, a ligand already lets go of much of its hold on the metal, so its binding includes that, and its first barriers aren't those of the whole molecule. Whether a search finds such a form is partly chance, and can make similar precursors' binding differ by over 2 eV. The precursor's carbon has no sink in the model's main runs, so any that stays shuts the face, and limits the growth by assumption. A lack of deposition by the precursor alone, or a window's upper end, is therefore no sign that it's stable. In the other limit, if its carbon can also become graphite with no barrier, which may be too easy, the precursor alone first goes on depositing at 200 °C in rev-vdW-DF2. Only bare C atoms and chains become graphite, so any other fragments can jam the face, and delay that by over 100 K. At 200 °C in r²SCAN+rVV10 the cycles don't settle, but swing, and their mean is given. Such swings need the model's uniform layer, and may not be real."}, {"member": "Ru(acac)2(CO)2", "note": "None up to 923 K in rev-vdW-DF2, r²SCAN+rVV10, optB88-vdW and RPBE. With shared crowding, 648 K. The precursor's carbon has no sink in the model's main runs, so any that stays shuts the face, and limits the growth by assumption. A lack of deposition by the precursor alone, or a window's upper end, is therefore no sign that it's stable. In the other limit, if its carbon can also become graphite with no barrier, which may be too easy, the precursor alone first goes on depositing at 450 °C in rev-vdW-DF2. Only bare C atoms and chains become graphite, so any other fragments can jam the face, and delay that by over 100 K."}, {"member": "Ru(acac)3", "note": "None up to 923 K in rev-vdW-DF2, r²SCAN+rVV10, optB88-vdW and RPBE. With shared crowding, 648 K. The cycles already deposit from 598 K in rev-vdW-DF2 (solid Al2O3) and 598 K in optB88-vdW (solid Al2O3), and only the favouring of that solid keeps this from counting. How much of it would form wasn't calculated. As the precursor lands, a ligand already lets go of much of its hold on the metal, so its binding includes that, and its first barriers aren't those of the whole molecule. Whether a search finds such a form is partly chance, and can make similar precursors' binding differ by over 2 eV. The precursor's carbon has no sink in the model's main runs, so any that stays shuts the face, and limits the growth by assumption. A lack of deposition by the precursor alone, or a window's upper end, is therefore no sign that it's stable. In the other limit, if its carbon can also become graphite with no barrier, which may be too easy, the precursor alone first goes on depositing at 500 °C in rev-vdW-DF2. Only bare C atoms and chains become graphite, so any other fragments can jam the face, and delay that by over 100 K. In rev-vdW-DF2 at 350 to 400 °C a dose converts or removes nearly all of the main solid in the one layer within reach, so with a deeper reach it might go on."}, {"member": "Ru(chd)(CO)3", "note": "None up to 923 K in rev-vdW-DF2, r²SCAN+rVV10, optB88-vdW and RPBE. In rev-vdW-DF2 it may lie at a temperature above 673 K whose equations couldn't be integrated. Any metal from the precursor by itself grows at this compound face's rates, though it would soon cover the face, so such growth may be false. The precursor's carbon has no sink in the model's main runs, so any that stays shuts the face, and limits the growth by assumption. A lack of deposition by the precursor alone, or a window's upper end, is therefore no sign that it's stable. In the other limit, if its carbon can also become graphite with no barrier, which may be too easy, the precursor alone first goes on depositing at 175 °C in rev-vdW-DF2. Only bare C atoms and chains become graphite, so any other fragments can jam the face, and delay that by over 100 K. At 350 to 400 °C in rev-vdW-DF2; 350 to 400 °C in r²SCAN+rVV10; 350 and 400 °C in optB88-vdW the cycles don't settle, but swing, and their mean is given. Such swings need the model's uniform layer, and may not be real."}, {"member": "Ru(dmbd)(CO)3", "note": "None up to 923 K in rev-vdW-DF2, r²SCAN+rVV10, optB88-vdW and RPBE. The precursor's carbon has no sink in the model's main runs, so any that stays shuts the face, and limits the growth by assumption. A lack of deposition by the precursor alone, or a window's upper end, is therefore no sign that it's stable. In the other limit, if its carbon can also become graphite with no barrier, which may be too easy, the precursor alone first goes on depositing at 175 °C in rev-vdW-DF2. Only bare C atoms and chains become graphite, so any other fragments can jam the face, and delay that by over 100 K."}, {"member": "Ru(tmm)(CO)3", "note": "None up to 923 K in RPBE. With shared crowding, none. The cycles already deposit from 498 K in optB88-vdW (solid C) and 423 K in RPBE (solid C), and only the favouring of that solid keeps this from counting. How much of it would form wasn't calculated. At 400 °C rev-vdW-DF2 favours solid C after Ru(tmm)(CO)3, by 1.08 eV an atom; and C after Al(CH3)3, by 2.20 eV an atom. The model keeps such atoms on top, for another dose to remove, so a real film may be less pure, or that solid. The precursor's carbon has no sink in the model's main runs, so any that stays shuts the face, and limits the growth by assumption. A lack of deposition by the precursor alone, or a window's upper end, is therefore no sign that it's stable. In the other limit, if its carbon can also become graphite with no barrier, which may be too easy, the precursor alone first goes on depositing at 150 °C in rev-vdW-DF2. Only bare C atoms and chains become graphite, so any other fragments can jam the face, and delay that by over 100 K. In rev-vdW-DF2 at 250 to 375 °C a dose converts or removes nearly all of the main solid in the one layer within reach, so with a deeper reach it might go on.", "rev-vdW-DF2": 673.0, "r²SCAN+rVV10": 623.0, "optB88-vdW": 648.0}, {"member": "Ru3(CO)12", "note": "None up to 923 K in rev-vdW-DF2, r²SCAN+rVV10, optB88-vdW and RPBE. The cycles already deposit from 398 K in rev-vdW-DF2 (solid Al2O3), 448 K in r²SCAN+rVV10 (solid Al2O3) and 373 K in optB88-vdW (solid Al2O3), and only the favouring of that solid keeps this from counting. How much of it would form wasn't calculated. Any metal from the precursor by itself grows at this compound face's rates, though it would soon cover the face, so such growth may be false. The precursor's carbon has no sink in the model's main runs, so any that stays shuts the face, and limits the growth by assumption. A lack of deposition by the precursor alone, or a window's upper end, is therefore no sign that it's stable. In the other limit, if its carbon can also become graphite with no barrier, which may be too easy, the precursor alone first goes on depositing at 150 °C in rev-vdW-DF2. Only bare C atoms and chains become graphite, so any other fragments can jam the face, and delay that by over 100 K."}, {"member": "RuCl4", "note": "None up to 923 K in RPBE. With shared crowding, none. The cycles already deposit from 548 K in RPBE (solid C), and only the favouring of that solid keeps this from counting. How much of it would form wasn't calculated. At 200 °C rev-vdW-DF2 favours solid C after Al(CH3)3, by 1.46 eV an atom; and C after H2, by 0.05 eV an atom. The model keeps such atoms on top, for another dose to remove, so a real film may be less pure, or that solid. Any metal from the precursor by itself grows at this compound face's rates, though it would soon cover the face, so such growth may be false. No calculated solid limits how fast AlHCl2 can leave, so that volatility is assumed. RuCl3 (which is assumed to be as volatile as RuI3) leaves as fast as its vapour pressure in the model allows at 400 to 600 °C in rev-vdW-DF2; 350 to 600 °C in r²SCAN+rVV10; 425 to 650 °C in optB88-vdW. That rate is an upper bound, and the pressure can be several powers of ten off, so any etching, onset or end of growth there is unsure. Each functional takes free RuCl4 at its own lowest spin, with 0 unpaired electrons in rev-vdW-DF2, but 4 in r²SCAN+rVV10. On the face they all began from rev-vdW-DF2's spin, so one that favours another may bind it too weakly, by up to several tenths of an eV. In rev-vdW-DF2 at 200 °C more of the metal goes into Ru2Al3 than into RuAl. It counts as the film because the whole deposit is within 9 at.% of its composition. At 75 °C in optB88-vdW, where no growth is given, Ru starts to deposit within 200 more cycles, though perhaps not as the pure film. A functional was run so long at one temperature at most, so growth may start late at others too. At 50 °C in RPBE the cycles don't settle, but swing, and their mean is given. Such swings need the model's uniform layer, and may not be real. In rev-vdW-DF2 at 150 to 400 °C a dose converts or removes nearly all of the main solid in the one layer within reach, so with a deeper reach it might go on.", "rev-vdW-DF2": 448.0, "r²SCAN+rVV10": 498.0, "optB88-vdW": 423.0}, {"member": "RuCp2", "note": "None up to 923 K in optB88-vdW and RPBE. With shared crowding, none. The cycles already deposit from 698 K in optB88-vdW (solid C), and only the favouring of that solid keeps this from counting. How much of it would form wasn't calculated. At 375 °C rev-vdW-DF2 favours solid C after RuCp2, by 1.04 eV an atom; and C after Al(CH3)3, by 1.68 eV an atom. The model keeps such atoms on top, for another dose to remove, so a real film may be less pure, or that solid. The precursor's carbon has no sink in the model's main runs, so any that stays shuts the face, and limits the growth by assumption. A lack of deposition by the precursor alone, or a window's upper end, is therefore no sign that it's stable. In the other limit, if its carbon can also become graphite with no barrier, which may be too easy, the precursor alone first goes on depositing at 250 °C in rev-vdW-DF2. Only bare C atoms and chains become graphite, so any other fragments can jam the face, and delay that by over 100 K.", "rev-vdW-DF2": 598.0, "r²SCAN+rVV10": 723.0}, {"member": "RuF5", "note": "None up to 923 K in rev-vdW-DF2, optB88-vdW and RPBE. The cycles already deposit from 548 K in RPBE (solid C), and only the favouring of that solid keeps this from counting. How much of it would form wasn't calculated. AlF or AlF3 or RuF4 (which is assumed to be as volatile as RhF4) leaves as fast as its vapour pressure in the model allows at 100 to 125 and 325 to 500 °C in rev-vdW-DF2; 175 to 200 and 425 to 650 °C in r²SCAN+rVV10; 150 to 175, 325 to 350 and 425 to 550 °C in optB88-vdW; 150 to 200 °C in RPBE. That rate is an upper bound, and the pressure can be several powers of ten off, so any etching, onset or end of growth there is unsure. At 375 to 400 °C in r²SCAN+rVV10; 150 °C in RPBE the cycles don't settle, but swing, and their mean is given. Such swings need the model's uniform layer, and may not be real. In rev-vdW-DF2 at 325 and 375 to 400 °C a dose converts or removes nearly all of the main solid in the one layer within reach, so with a deeper reach it might go on.", "r²SCAN+rVV10": 648.0}, {"member": "RuH2(PF3)4", "note": "None up to 923 K in rev-vdW-DF2, r²SCAN+rVV10, optB88-vdW and RPBE. Any metal from the precursor by itself grows at this compound face's rates, though it would soon cover the face, so such growth may be false."}, {"member": "RuO4", "note": "None up to 923 K in rev-vdW-DF2, r²SCAN+rVV10, optB88-vdW and RPBE. The cycles already deposit from 548 K in r²SCAN+rVV10 (solid Al2O3) and 648 K in optB88-vdW (solid Al2O3), and only the favouring of that solid keeps this from counting. How much of it would form wasn't calculated. RuO3 leaves as fast as its vapour pressure in the model allows at 425 to 450 °C in rev-vdW-DF2; 625 to 650 °C in r²SCAN+rVV10; 450 to 475 and 525 °C in optB88-vdW. That rate is an upper bound, and the pressure can be several powers of ten off, so any etching, onset or end of growth there is unsure. At 350 to 400 °C in rev-vdW-DF2; 250 to 325 °C in r²SCAN+rVV10; 375 to 400 °C in optB88-vdW the cycles don't settle, but swing, and their mean is given. Such swings need the model's uniform layer, and may not be real. In rev-vdW-DF2 at 300 to 400 °C a dose converts or removes nearly all of the main solid in the one layer within reach, so with a deeper reach it might go on. Near or below the simulated amounts of O*, DFT's layers rebuild the face or react, so their saturation is unsure, and a real face may go on reacting."}, {"member": "[RuCl2(CO)3]2", "note": "None up to 923 K in RPBE. With shared crowding, none. The cycles already deposit from 448 K in rev-vdW-DF2 (solid C) and 573 K in RPBE (solid C), and only the favouring of that solid keeps this from counting. How much of it would form wasn't calculated. Any metal from the precursor by itself grows at this compound face's rates, though it would soon cover the face, so such growth may be false. The precursor's carbon has no sink in the model's main runs, so any that stays shuts the face, and limits the growth by assumption. A lack of deposition by the precursor alone, or a window's upper end, is therefore no sign that it's stable. In the other limit, if its carbon can also become graphite with no barrier, which may be too easy, the precursor alone first goes on depositing at 300 °C in rev-vdW-DF2. Only bare C atoms and chains become graphite, so any other fragments can jam the face, and delay that by over 100 K. AlCl3 or RuCl3 (which is assumed to be as volatile as RuI3) leaves as fast as its vapour pressure in the model allows at 425 to 525 °C in rev-vdW-DF2; 375 to 625 °C in r²SCAN+rVV10; 50 and 425 to 500 °C in optB88-vdW. That rate is an upper bound, and the pressure can be several powers of ten off, so any etching, onset or end of growth there is unsure. Growth counts as self-limited at 300 to 350 °C in RPBE, but may not be saturated, since at up to 100 K less the deposit rises steeply with a longer dose. At 175 °C in rev-vdW-DF2; 225 °C in r²SCAN+rVV10 the cycles don't settle, but swing, and their mean is given. Such swings need the model's uniform layer, and may not be real. In rev-vdW-DF2 at 150 to 400 °C a dose converts or removes nearly all of the main solid in the one layer within reach, so with a deeper reach it might go on.", "rev-vdW-DF2": 473.0, "r²SCAN+rVV10": 498.0, "optB88-vdW": 448.0}], "agreement": {"margin": 25.0, "all methods": {"on_each_member's_sign": {"agree": 4, "disagree": 0}, "on_each_pair's_order": {"agree": 4, "disagree": 1, "too_close_to_tell": 1}}, "rev-vdW-DF2 against r²SCAN+rVV10": {"on_each_member's_sign": {"agree": 4, "disagree": 0}, "on_each_pair's_order": {"agree": 4, "disagree": 1, "too_close_to_tell": 1}, "mean_difference": -37.5, "mean_absolute_difference_as_percent_of_the_mean_size": 10.7, "mean_absolute_difference_in_changes_between_members_as_percent_of_their_mean_size": 68.8}, "optB88-vdW against r²SCAN+rVV10": {"on_each_member's_sign": {"agree": 3, "disagree": 0}, "on_each_pair's_order": {"agree": 2, "disagree": 0, "too_close_to_tell": 1}, "mean_difference": -33.3, "mean_absolute_difference_as_percent_of_the_mean_size": 9.3, "mean_absolute_difference_in_changes_between_members_as_percent_of_their_mean_size": 80.0}}}, {"quantity": "the lowest temperature at which the precursor by itself goes on depositing its metal, or a carbide, nitride, oxide or phosphide of it, in K", "methods_and_checks": ["Our own mean-field simulations of thermal ALD on one face of the film, every 25 °C from 50 to 650 °C, with rate constants from plane-wave DFT: rev-vdW-DF2's structures and vibrations, and each functional's single points. Doses are 10 Pa of the precursor for 2 s and 100 Pa of each co-reactant for 10 s. optB88-vdW is close kin to rev-vdW-DF2, and RPBE has no dispersion, which can give a molecule a false barrier to landing. The model has only the film's own surface and buries free carbon only where a quantity says so, so it can miss the decomposition that ends a real window. It assumes that by-products never return, so that an uphill cycle can run, that a dose of Si or B limits itself, and that just one layer of a compound film can react in a cycle, and mixes freely. It also assumes that H and a co-reactant's own species don't crowd the precursor's, though in DFT's layers they do. Many windows rest on that, so a note gives rev-vdW-DF2's value with shared crowding where it differs. Each cycle has its own list of steps, whose choice can change a carbon-bearing precursor's growth hundreds of times, and decide whether there is any. A full layer can jam, since a step's products need their whole size in it, which can give a false lack of growth. Growth can be very sensitive to those sizes: making one residue 7% smaller cut one cycle's a hundredfold, and giving fragments that differ only in H their own sizes, in place of one, moved some onsets by over 200 K, in several functionals alike. Growth counts as the film's where it's near its composition, the precursor doesn't go on depositing with its residues, and no one foreign solid stays favoured, with over one atom a nm² of its foreign elements on the face, through all the doses (in unlimited growth, the precursor's) of the last cycle, or of most of the last ones where they swing. One usually is after some dose, so a real film may be impure. Growth doesn't count as self-limited where a longer dose of the precursor, or of a co-reactant with Al or Zn, was found to raise the deposit steeply, to several layers. All four functionals put every checked deposition from a halide, a carbonyl or RuO4 too far uphill, by about half of its enthalpy's mean size, so a lack of growth, or etching, may be false even where they agree. This model missed our pass mark against published processes (70% of each outcome right, and temperatures within 50 K, better than guessing their median and 75% in order). So did an earlier version, whose cases guided its changes. It ran at its own doses, on flat faces, and is fitted to no case, but wasn't built blind to any. Growth counted, self-limited or not, at any temperature that the paper tried, unless one foreign solid stayed favoured. The figures are rev-vdW-DF2's. Its new cases are too few for a pass. Of 6 processes that grew the metal, it grew it in 3, but all of those are just old cases with one more dose. In 6 that grew an oxide or a nitride, it grew no metal, but nothing else either. For 7 precursors, its temperatures of decomposition were a mean 219 K from the published ones (42% of the absolute temperature; +162 K with its sign), or 120 K (23%; +40 K) if their carbon can become graphite, against 85 K for guessing their median. Many of the published ones are only upper bounds, and one is disputed. On the old cases, which are no test of the changes, it grew the metal in 19 of the 24 that did (RPBE in 4, and rev-vdW-DF2 in 2 if every adsorbate crowds every other), and wrongly in 3 of the 11 that didn't. It was off by 78 K (16%; +58 K) in 18 lowest reported temperatures of growth, against 47 K for guessing, and by 267 K (50%; +255 K) in 8 of decomposition, or 126 K (24%; +37 K) with graphite, against 86 K. Temperatures outside 50 to 650 °C count as those ends, and without graphite 9 of the 15 precursors didn't decompose below 650 °C. Most of the processes that grew the metal burn the ligands of Ru, Rh or Ir, and none confirms the model's growth from a chloride, or of a silicide or an aluminide. The model also missed our pass mark on published processes for Co, Cu, Ni, Pt, W and four nitrides, with no silicide or aluminide among them. They were listed beforehand, but the model was then changed after runs on closely related cycles, and a few weren't calculated. In rev-vdW-DF2 it grew the metal in 13 of 15 that did (7 if every adsorbate crowds every other, and 4 in RPBE), though two of those were only a Cu precursor's own decomposition. The count stayed at 13 until more of nitrogen's steps were added, which made it 14, but that came after these results had been seen, so the gain is no test. It grew the metal in just 2 of 12 more that had been set aside as poorer tests. It grew a conducting nitride in 2 of 10 that did, and only from 450 °C. Of 28 that gave an oxide, another nitride or nothing, it wrongly grew the conductor in 11 (4 with that crowding), and nothing in 14. With O₂ or O₃ as the only co-reactant, all 12 processes of Co, Cu, Ni and W really gave oxides, but it gave the metal in 7. It was off by a mean 122 K (23% of the absolute temperature; +89 K with its sign) in 11 lowest reported temperatures of growth, most of all on the nitrides, against 79 K for guessing their median. In 11 temperatures of decomposition, many only bounds and none on Cu or Ni, it was off by 264 K (51%; +264 K), or 135 K (26%; +84 K) with graphite, against 66 K. Those figures count as 650 °C the 2 that didn't grow below that, and the 7 that didn't decompose (1 with graphite)."], "members": [{"member": "Ru(C6H6)(chd)", "note": "No temperature can be given in rev-vdW-DF2, r²SCAN+rVV10, optB88-vdW and RPBE. The precursor's carbon has no sink in the model's main runs, so any that stays shuts the face, and limits the growth by assumption. A lack of deposition by the precursor alone, or a window's upper end, is therefore no sign that it's stable. In the other limit, if its carbon can also become graphite with no barrier, which may be too easy, the precursor alone first goes on depositing at 250 °C in rev-vdW-DF2. Only bare C atoms and chains become graphite, so any other fragments can jam the face, and delay that by over 100 K."}, {"member": "Ru(CO)5", "note": "Perhaps lower in RPBE. Any metal from the precursor by itself grows at this compound face's rates, though it would soon cover the face, so such growth may be false. The precursor's carbon has no sink in the model's main runs, so any that stays shuts the face, and limits the growth by assumption. A lack of deposition by the precursor alone, or a window's upper end, is therefore no sign that it's stable. In the other limit, if its carbon can also become graphite with no barrier, which may be too easy, the precursor alone first goes on depositing at 125 °C in rev-vdW-DF2. Only bare C atoms and chains become graphite, so any other fragments can jam the face, and delay that by over 100 K.", "rev-vdW-DF2": 398.0, "r²SCAN+rVV10": 423.0, "optB88-vdW": 373.0, "RPBE": 323.0}, {"member": "Ru(EtCp)2", "note": "No temperature can be given in rev-vdW-DF2, r²SCAN+rVV10, optB88-vdW and RPBE. The precursor's carbon has no sink in the model's main runs, so any that stays shuts the face, and limits the growth by assumption. A lack of deposition by the precursor alone, or a window's upper end, is therefore no sign that it's stable. In the other limit, if its carbon can also become graphite with no barrier, which may be too easy, the precursor alone first goes on depositing at 225 °C in rev-vdW-DF2. Only bare C atoms and chains become graphite, so any other fragments can jam the face, and delay that by over 100 K."}, {"member": "Ru(Me-amd)2(CO)2", "note": "No temperature can be given in rev-vdW-DF2, r²SCAN+rVV10, optB88-vdW and RPBE. As the precursor lands, a ligand already lets go of much of its hold on the metal, so its binding includes that, and its first barriers aren't those of the whole molecule. Whether a search finds such a form is partly chance, and can make similar precursors' binding differ by over 2 eV. The precursor's carbon has no sink in the model's main runs, so any that stays shuts the face, and limits the growth by assumption. A lack of deposition by the precursor alone, or a window's upper end, is therefore no sign that it's stable. In the other limit, if its carbon can also become graphite with no barrier, which may be too easy, the precursor alone first goes on depositing at 200 °C in rev-vdW-DF2. Only bare C atoms and chains become graphite, so any other fragments can jam the face, and delay that by over 100 K."}, {"member": "Ru(acac)2(CO)2", "note": "No temperature can be given in rev-vdW-DF2, r²SCAN+rVV10, optB88-vdW and RPBE. The precursor's carbon has no sink in the model's main runs, so any that stays shuts the face, and limits the growth by assumption. A lack of deposition by the precursor alone, or a window's upper end, is therefore no sign that it's stable. In the other limit, if its carbon can also become graphite with no barrier, which may be too easy, the precursor alone first goes on depositing at 450 °C in rev-vdW-DF2. Only bare C atoms and chains become graphite, so any other fragments can jam the face, and delay that by over 100 K."}, {"member": "Ru(acac)3", "note": "No temperature can be given in rev-vdW-DF2, r²SCAN+rVV10, optB88-vdW and RPBE. As the precursor lands, a ligand already lets go of much of its hold on the metal, so its binding includes that, and its first barriers aren't those of the whole molecule. Whether a search finds such a form is partly chance, and can make similar precursors' binding differ by over 2 eV. The precursor's carbon has no sink in the model's main runs, so any that stays shuts the face, and limits the growth by assumption. A lack of deposition by the precursor alone, or a window's upper end, is therefore no sign that it's stable. In the other limit, if its carbon can also become graphite with no barrier, which may be too easy, the precursor alone first goes on depositing at 500 °C in rev-vdW-DF2. Only bare C atoms and chains become graphite, so any other fragments can jam the face, and delay that by over 100 K."}, {"member": "Ru(chd)(CO)3", "note": "Any metal from the precursor by itself grows at this compound face's rates, though it would soon cover the face, so such growth may be false. The precursor's carbon has no sink in the model's main runs, so any that stays shuts the face, and limits the growth by assumption. A lack of deposition by the precursor alone, or a window's upper end, is therefore no sign that it's stable. In the other limit, if its carbon can also become graphite with no barrier, which may be too easy, the precursor alone first goes on depositing at 175 °C in rev-vdW-DF2. Only bare C atoms and chains become graphite, so any other fragments can jam the face, and delay that by over 100 K.", "rev-vdW-DF2": 473.0, "r²SCAN+rVV10": 498.0, "optB88-vdW": 423.0, "RPBE": 448.0}, {"member": "Ru(dmbd)(CO)3", "note": "No temperature can be given in rev-vdW-DF2, r²SCAN+rVV10, optB88-vdW and RPBE. The precursor's carbon has no sink in the model's main runs, so any that stays shuts the face, and limits the growth by assumption. A lack of deposition by the precursor alone, or a window's upper end, is therefore no sign that it's stable. In the other limit, if its carbon can also become graphite with no barrier, which may be too easy, the precursor alone first goes on depositing at 175 °C in rev-vdW-DF2. Only bare C atoms and chains become graphite, so any other fragments can jam the face, and delay that by over 100 K."}, {"member": "Ru(tmm)(CO)3", "note": "No temperature can be given in rev-vdW-DF2, r²SCAN+rVV10, optB88-vdW and RPBE. The precursor's carbon has no sink in the model's main runs, so any that stays shuts the face, and limits the growth by assumption. A lack of deposition by the precursor alone, or a window's upper end, is therefore no sign that it's stable. In the other limit, if its carbon can also become graphite with no barrier, which may be too easy, the precursor alone first goes on depositing at 150 °C in rev-vdW-DF2. Only bare C atoms and chains become graphite, so any other fragments can jam the face, and delay that by over 100 K."}, {"member": "Ru3(CO)12", "note": "Perhaps lower in RPBE. Any metal from the precursor by itself grows at this compound face's rates, though it would soon cover the face, so such growth may be false. The precursor's carbon has no sink in the model's main runs, so any that stays shuts the face, and limits the growth by assumption. A lack of deposition by the precursor alone, or a window's upper end, is therefore no sign that it's stable. In the other limit, if its carbon can also become graphite with no barrier, which may be too easy, the precursor alone first goes on depositing at 150 °C in rev-vdW-DF2. Only bare C atoms and chains become graphite, so any other fragments can jam the face, and delay that by over 100 K.", "rev-vdW-DF2": 423.0, "r²SCAN+rVV10": 473.0, "optB88-vdW": 398.0, "RPBE": 323.0}, {"member": "RuCl4", "note": "Any metal from the precursor by itself grows at this compound face's rates, though it would soon cover the face, so such growth may be false. RuCl3 (which is assumed to be as volatile as RuI3) leaves as fast as its vapour pressure in the model allows at 400 to 600 °C in rev-vdW-DF2; 350 to 600 °C in r²SCAN+rVV10; 425 to 650 °C in optB88-vdW. That rate is an upper bound, and the pressure can be several powers of ten off, so any etching, onset or end of growth there is unsure. Each functional takes free RuCl4 at its own lowest spin, with 0 unpaired electrons in rev-vdW-DF2, but 4 in r²SCAN+rVV10. On the face they all began from rev-vdW-DF2's spin, so one that favours another may bind it too weakly, by up to several tenths of an eV.", "rev-vdW-DF2": 523.0, "r²SCAN+rVV10": 598.0, "optB88-vdW": 523.0, "RPBE": 698.0}, {"member": "RuCp2", "note": "No temperature can be given in rev-vdW-DF2, r²SCAN+rVV10, optB88-vdW and RPBE. The precursor's carbon has no sink in the model's main runs, so any that stays shuts the face, and limits the growth by assumption. A lack of deposition by the precursor alone, or a window's upper end, is therefore no sign that it's stable. In the other limit, if its carbon can also become graphite with no barrier, which may be too easy, the precursor alone first goes on depositing at 250 °C in rev-vdW-DF2. Only bare C atoms and chains become graphite, so any other fragments can jam the face, and delay that by over 100 K."}, {"member": "RuF5", "note": "None up to 923 K in rev-vdW-DF2, r²SCAN+rVV10, optB88-vdW and RPBE. AlF or AlF3 leaves as fast as its vapour pressure in the model allows at 375 °C in rev-vdW-DF2; 425 and 500 °C in r²SCAN+rVV10; 425 °C in optB88-vdW; 150 °C in RPBE. That rate is an upper bound, and the pressure can be several powers of ten off, so any etching, onset or end of growth there is unsure."}, {"member": "RuH2(PF3)4", "note": "None up to 923 K in RPBE. With shared crowding, 623 K. Any metal from the precursor by itself grows at this compound face's rates, though it would soon cover the face, so such growth may be false.", "rev-vdW-DF2": 398.0, "r²SCAN+rVV10": 448.0, "optB88-vdW": 373.0}, {"member": "RuO4", "note": "None up to 923 K in rev-vdW-DF2, r²SCAN+rVV10, optB88-vdW and RPBE. RuO3 leaves as fast as its vapour pressure in the model allows at 425 to 450 °C in rev-vdW-DF2; 625 to 650 °C in r²SCAN+rVV10; 450 to 475 and 525 °C in optB88-vdW. That rate is an upper bound, and the pressure can be several powers of ten off, so any etching, onset or end of growth there is unsure. Near or below the simulated amounts of O*, DFT's layers rebuild the face or react, so their saturation is unsure, and a real face may go on reacting."}, {"member": "[RuCl2(CO)3]2", "note": "Any metal from the precursor by itself grows at this compound face's rates, though it would soon cover the face, so such growth may be false. The precursor's carbon has no sink in the model's main runs, so any that stays shuts the face, and limits the growth by assumption. A lack of deposition by the precursor alone, or a window's upper end, is therefore no sign that it's stable. In the other limit, if its carbon can also become graphite with no barrier, which may be too easy, the precursor alone first goes on depositing at 300 °C in rev-vdW-DF2. Only bare C atoms and chains become graphite, so any other fragments can jam the face, and delay that by over 100 K. RuCl3 (which is assumed to be as volatile as RuI3) leaves as fast as its vapour pressure in the model allows at 425 to 525 °C in rev-vdW-DF2; 375 to 625 °C in r²SCAN+rVV10; 425 to 500 °C in optB88-vdW. That rate is an upper bound, and the pressure can be several powers of ten off, so any etching, onset or end of growth there is unsure.", "rev-vdW-DF2": 573.0, "r²SCAN+rVV10": 648.0, "optB88-vdW": 598.0, "RPBE": 523.0}], "agreement": {"margin": 25.0, "all methods but RPBE": {"on_each_member's_sign": {"agree": 6, "disagree": 0}, "on_each_pair's_order": {"agree": 11, "disagree": 0, "too_close_to_tell": 4}}, "all methods": {"on_each_member's_sign": {"agree": 6, "disagree": 0}, "on_each_pair's_order": {"agree": 10, "disagree": 1, "too_close_to_tell": 4}}, "r²SCAN+rVV10 against rev-vdW-DF2": {"on_each_member's_sign": {"agree": 6, "disagree": 0}, "on_each_pair's_order": {"agree": 11, "disagree": 0, "too_close_to_tell": 4}, "mean_difference": 50.0, "mean_absolute_difference_as_percent_of_the_mean_size": 10.8, "mean_absolute_difference_in_changes_between_members_as_percent_of_their_mean_size": 30.8}, "optB88-vdW against rev-vdW-DF2": {"on_each_member's_sign": {"agree": 6, "disagree": 0}, "on_each_pair's_order": {"agree": 11, "disagree": 0, "too_close_to_tell": 4}, "mean_difference": -16.7, "mean_absolute_difference_as_percent_of_the_mean_size": 5.4, "mean_absolute_difference_in_changes_between_members_as_percent_of_their_mean_size": 34.6}, "RPBE against rev-vdW-DF2": {"on_each_member's_sign": {"agree": 5, "disagree": 0}, "on_each_pair's_order": {"agree": 8, "disagree": 1, "too_close_to_tell": 1}, "mean_difference": -15.0, "mean_absolute_difference_as_percent_of_the_mean_size": 17.8, "mean_absolute_difference_in_changes_between_members_as_percent_of_their_mean_size": 133.3}}}, {"quantity": "the lowest temperature at which one dose of the precursor by itself leaves a C atom a nm² in broken ligands, in K", "methods_and_checks": ["Our own mean-field simulations of thermal ALD on one face of the film, every 25 °C from 50 to 650 °C, with rate constants from plane-wave DFT: rev-vdW-DF2's structures and vibrations, and each functional's single points. Doses are 10 Pa of the precursor for 2 s and 100 Pa of each co-reactant for 10 s. optB88-vdW is close kin to rev-vdW-DF2, and RPBE has no dispersion, which can give a molecule a false barrier to landing. The model has only the film's own surface and buries free carbon only where a quantity says so, so it can miss the decomposition that ends a real window. It assumes that by-products never return, so that an uphill cycle can run, that a dose of Si or B limits itself, and that just one layer of a compound film can react in a cycle, and mixes freely. It also assumes that H and a co-reactant's own species don't crowd the precursor's, though in DFT's layers they do. Many windows rest on that, so a note gives rev-vdW-DF2's value with shared crowding where it differs. Each cycle has its own list of steps, whose choice can change a carbon-bearing precursor's growth hundreds of times, and decide whether there is any. A full layer can jam, since a step's products need their whole size in it, which can give a false lack of growth. Growth can be very sensitive to those sizes: making one residue 7% smaller cut one cycle's a hundredfold, and giving fragments that differ only in H their own sizes, in place of one, moved some onsets by over 200 K, in several functionals alike. Growth counts as the film's where it's near its composition, the precursor doesn't go on depositing with its residues, and no one foreign solid stays favoured, with over one atom a nm² of its foreign elements on the face, through all the doses (in unlimited growth, the precursor's) of the last cycle, or of most of the last ones where they swing. One usually is after some dose, so a real film may be impure. Growth doesn't count as self-limited where a longer dose of the precursor, or of a co-reactant with Al or Zn, was found to raise the deposit steeply, to several layers. All four functionals put every checked deposition from a halide, a carbonyl or RuO4 too far uphill, by about half of its enthalpy's mean size, so a lack of growth, or etching, may be false even where they agree. This model missed our pass mark against published processes (70% of each outcome right, and temperatures within 50 K, better than guessing their median and 75% in order). So did an earlier version, whose cases guided its changes. It ran at its own doses, on flat faces, and is fitted to no case, but wasn't built blind to any. Growth counted, self-limited or not, at any temperature that the paper tried, unless one foreign solid stayed favoured. The figures are rev-vdW-DF2's. Its new cases are too few for a pass. Of 6 processes that grew the metal, it grew it in 3, but all of those are just old cases with one more dose. In 6 that grew an oxide or a nitride, it grew no metal, but nothing else either. For 7 precursors, its temperatures of decomposition were a mean 219 K from the published ones (42% of the absolute temperature; +162 K with its sign), or 120 K (23%; +40 K) if their carbon can become graphite, against 85 K for guessing their median. Many of the published ones are only upper bounds, and one is disputed. On the old cases, which are no test of the changes, it grew the metal in 19 of the 24 that did (RPBE in 4, and rev-vdW-DF2 in 2 if every adsorbate crowds every other), and wrongly in 3 of the 11 that didn't. It was off by 78 K (16%; +58 K) in 18 lowest reported temperatures of growth, against 47 K for guessing, and by 267 K (50%; +255 K) in 8 of decomposition, or 126 K (24%; +37 K) with graphite, against 86 K. Temperatures outside 50 to 650 °C count as those ends, and without graphite 9 of the 15 precursors didn't decompose below 650 °C. Most of the processes that grew the metal burn the ligands of Ru, Rh or Ir, and none confirms the model's growth from a chloride, or of a silicide or an aluminide. The model also missed our pass mark on published processes for Co, Cu, Ni, Pt, W and four nitrides, with no silicide or aluminide among them. They were listed beforehand, but the model was then changed after runs on closely related cycles, and a few weren't calculated. In rev-vdW-DF2 it grew the metal in 13 of 15 that did (7 if every adsorbate crowds every other, and 4 in RPBE), though two of those were only a Cu precursor's own decomposition. The count stayed at 13 until more of nitrogen's steps were added, which made it 14, but that came after these results had been seen, so the gain is no test. It grew the metal in just 2 of 12 more that had been set aside as poorer tests. It grew a conducting nitride in 2 of 10 that did, and only from 450 °C. Of 28 that gave an oxide, another nitride or nothing, it wrongly grew the conductor in 11 (4 with that crowding), and nothing in 14. With O₂ or O₃ as the only co-reactant, all 12 processes of Co, Cu, Ni and W really gave oxides, but it gave the metal in 7. It was off by a mean 122 K (23% of the absolute temperature; +89 K with its sign) in 11 lowest reported temperatures of growth, most of all on the nitrides, against 79 K for guessing their median. In 11 temperatures of decomposition, many only bounds and none on Cu or Ni, it was off by 264 K (51%; +264 K), or 135 K (26%; +84 K) with graphite, against 66 K. Those figures count as 650 °C the 2 that didn't grow below that, and the 7 that didn't decompose (1 with graphite)."], "members": [{"member": "Ru(C6H6)(chd)", "note": "None up to 923 K in RPBE. Perhaps lower in rev-vdW-DF2, r²SCAN+rVV10 and optB88-vdW. The precursor's carbon has no sink in the model's main runs, so any that stays shuts the face, and limits the growth by assumption. A lack of deposition by the precursor alone, or a window's upper end, is therefore no sign that it's stable. In the other limit, if its carbon can also become graphite with no barrier, which may be too easy, the precursor alone first goes on depositing at 250 °C in rev-vdW-DF2. Only bare C atoms and chains become graphite, so any other fragments can jam the face, and delay that by over 100 K.", "rev-vdW-DF2": 323.0, "r²SCAN+rVV10": 323.0, "optB88-vdW": 323.0}, {"member": "Ru(CO)5", "note": "Any metal from the precursor by itself grows at this compound face's rates, though it would soon cover the face, so such growth may be false. The precursor's carbon has no sink in the model's main runs, so any that stays shuts the face, and limits the growth by assumption. A lack of deposition by the precursor alone, or a window's upper end, is therefore no sign that it's stable. In the other limit, if its carbon can also become graphite with no barrier, which may be too easy, the precursor alone first goes on depositing at 125 °C in rev-vdW-DF2. Only bare C atoms and chains become graphite, so any other fragments can jam the face, and delay that by over 100 K.", "rev-vdW-DF2": 673.0, "r²SCAN+rVV10": 698.0, "optB88-vdW": 673.0, "RPBE": 848.0}, {"member": "Ru(EtCp)2", "note": "None up to 923 K in RPBE. Perhaps lower in rev-vdW-DF2, r²SCAN+rVV10 and optB88-vdW. The precursor's carbon has no sink in the model's main runs, so any that stays shuts the face, and limits the growth by assumption. A lack of deposition by the precursor alone, or a window's upper end, is therefore no sign that it's stable. In the other limit, if its carbon can also become graphite with no barrier, which may be too easy, the precursor alone first goes on depositing at 225 °C in rev-vdW-DF2. Only bare C atoms and chains become graphite, so any other fragments can jam the face, and delay that by over 100 K.", "rev-vdW-DF2": 323.0, "r²SCAN+rVV10": 323.0, "optB88-vdW": 323.0}, {"member": "Ru(Me-amd)2(CO)2", "note": "Perhaps lower in rev-vdW-DF2, r²SCAN+rVV10, optB88-vdW and RPBE. As the precursor lands, a ligand already lets go of much of its hold on the metal, so its binding includes that, and its first barriers aren't those of the whole molecule. Whether a search finds such a form is partly chance, and can make similar precursors' binding differ by over 2 eV. The precursor's carbon has no sink in the model's main runs, so any that stays shuts the face, and limits the growth by assumption. A lack of deposition by the precursor alone, or a window's upper end, is therefore no sign that it's stable. In the other limit, if its carbon can also become graphite with no barrier, which may be too easy, the precursor alone first goes on depositing at 200 °C in rev-vdW-DF2. Only bare C atoms and chains become graphite, so any other fragments can jam the face, and delay that by over 100 K.", "rev-vdW-DF2": 323.0, "r²SCAN+rVV10": 323.0, "optB88-vdW": 323.0, "RPBE": 323.0}, {"member": "Ru(acac)2(CO)2", "note": "None up to 923 K in RPBE. Perhaps lower in rev-vdW-DF2, r²SCAN+rVV10 and optB88-vdW. The precursor's carbon has no sink in the model's main runs, so any that stays shuts the face, and limits the growth by assumption. A lack of deposition by the precursor alone, or a window's upper end, is therefore no sign that it's stable. In the other limit, if its carbon can also become graphite with no barrier, which may be too easy, the precursor alone first goes on depositing at 450 °C in rev-vdW-DF2. Only bare C atoms and chains become graphite, so any other fragments can jam the face, and delay that by over 100 K.", "rev-vdW-DF2": 323.0, "r²SCAN+rVV10": 323.0, "optB88-vdW": 323.0}, {"member": "Ru(acac)3", "note": "None up to 923 K in RPBE. Perhaps lower in rev-vdW-DF2, r²SCAN+rVV10 and optB88-vdW. As the precursor lands, a ligand already lets go of much of its hold on the metal, so its binding includes that, and its first barriers aren't those of the whole molecule. Whether a search finds such a form is partly chance, and can make similar precursors' binding differ by over 2 eV. The precursor's carbon has no sink in the model's main runs, so any that stays shuts the face, and limits the growth by assumption. A lack of deposition by the precursor alone, or a window's upper end, is therefore no sign that it's stable. In the other limit, if its carbon can also become graphite with no barrier, which may be too easy, the precursor alone first goes on depositing at 500 °C in rev-vdW-DF2. Only bare C atoms and chains become graphite, so any other fragments can jam the face, and delay that by over 100 K.", "rev-vdW-DF2": 323.0, "r²SCAN+rVV10": 323.0, "optB88-vdW": 323.0}, {"member": "Ru(chd)(CO)3", "note": "Perhaps lower in rev-vdW-DF2 and optB88-vdW. Any metal from the precursor by itself grows at this compound face's rates, though it would soon cover the face, so such growth may be false. The precursor's carbon has no sink in the model's main runs, so any that stays shuts the face, and limits the growth by assumption. A lack of deposition by the precursor alone, or a window's upper end, is therefore no sign that it's stable. In the other limit, if its carbon can also become graphite with no barrier, which may be too easy, the precursor alone first goes on depositing at 175 °C in rev-vdW-DF2. Only bare C atoms and chains become graphite, so any other fragments can jam the face, and delay that by over 100 K.", "rev-vdW-DF2": 323.0, "r²SCAN+rVV10": 348.0, "optB88-vdW": 323.0, "RPBE": 348.0}, {"member": "Ru(dmbd)(CO)3", "note": "The precursor's carbon has no sink in the model's main runs, so any that stays shuts the face, and limits the growth by assumption. A lack of deposition by the precursor alone, or a window's upper end, is therefore no sign that it's stable. In the other limit, if its carbon can also become graphite with no barrier, which may be too easy, the precursor alone first goes on depositing at 175 °C in rev-vdW-DF2. Only bare C atoms and chains become graphite, so any other fragments can jam the face, and delay that by over 100 K.", "rev-vdW-DF2": 423.0, "r²SCAN+rVV10": 423.0, "optB88-vdW": 448.0, "RPBE": 398.0}, {"member": "Ru(tmm)(CO)3", "note": "Perhaps lower in rev-vdW-DF2, r²SCAN+rVV10, optB88-vdW and RPBE. The precursor's carbon has no sink in the model's main runs, so any that stays shuts the face, and limits the growth by assumption. A lack of deposition by the precursor alone, or a window's upper end, is therefore no sign that it's stable. In the other limit, if its carbon can also become graphite with no barrier, which may be too easy, the precursor alone first goes on depositing at 150 °C in rev-vdW-DF2. Only bare C atoms and chains become graphite, so any other fragments can jam the face, and delay that by over 100 K.", "rev-vdW-DF2": 323.0, "r²SCAN+rVV10": 323.0, "optB88-vdW": 323.0, "RPBE": 323.0}, {"member": "Ru3(CO)12", "note": "Any metal from the precursor by itself grows at this compound face's rates, though it would soon cover the face, so such growth may be false. The precursor's carbon has no sink in the model's main runs, so any that stays shuts the face, and limits the growth by assumption. A lack of deposition by the precursor alone, or a window's upper end, is therefore no sign that it's stable. In the other limit, if its carbon can also become graphite with no barrier, which may be too easy, the precursor alone first goes on depositing at 150 °C in rev-vdW-DF2. Only bare C atoms and chains become graphite, so any other fragments can jam the face, and delay that by over 100 K.", "rev-vdW-DF2": 673.0, "r²SCAN+rVV10": 698.0, "optB88-vdW": 673.0, "RPBE": 848.0}, {"member": "RuCp2", "note": "None up to 923 K in RPBE. Perhaps lower in rev-vdW-DF2, r²SCAN+rVV10 and optB88-vdW. The precursor's carbon has no sink in the model's main runs, so any that stays shuts the face, and limits the growth by assumption. A lack of deposition by the precursor alone, or a window's upper end, is therefore no sign that it's stable. In the other limit, if its carbon can also become graphite with no barrier, which may be too easy, the precursor alone first goes on depositing at 250 °C in rev-vdW-DF2. Only bare C atoms and chains become graphite, so any other fragments can jam the face, and delay that by over 100 K.", "rev-vdW-DF2": 323.0, "r²SCAN+rVV10": 323.0, "optB88-vdW": 323.0}, {"member": "[RuCl2(CO)3]2", "note": "None up to 923 K in rev-vdW-DF2, r²SCAN+rVV10, optB88-vdW and RPBE. Any metal from the precursor by itself grows at this compound face's rates, though it would soon cover the face, so such growth may be false. The precursor's carbon has no sink in the model's main runs, so any that stays shuts the face, and limits the growth by assumption. A lack of deposition by the precursor alone, or a window's upper end, is therefore no sign that it's stable. In the other limit, if its carbon can also become graphite with no barrier, which may be too easy, the precursor alone first goes on depositing at 300 °C in rev-vdW-DF2. Only bare C atoms and chains become graphite, so any other fragments can jam the face, and delay that by over 100 K. RuCl3 (which is assumed to be as volatile as RuI3) leaves as fast as its vapour pressure in the model allows at 425 to 525 °C in rev-vdW-DF2; 375 to 625 °C in r²SCAN+rVV10; 425 to 500 °C in optB88-vdW. That rate is an upper bound, and the pressure can be several powers of ten off, so any etching, onset or end of growth there is unsure."}], "agreement": {"margin": 25.0, "all methods but RPBE": {"on_each_member's_sign": {"agree": 11, "disagree": 0}, "on_each_pair's_order": {"agree": 26, "disagree": 0, "too_close_to_tell": 29}}, "all methods": {"on_each_member's_sign": {"agree": 11, "disagree": 0}, "on_each_pair's_order": {"agree": 26, "disagree": 0, "too_close_to_tell": 29}}, "r²SCAN+rVV10 against rev-vdW-DF2": {"on_each_member's_sign": {"agree": 11, "disagree": 0}, "on_each_pair's_order": {"agree": 26, "disagree": 0, "too_close_to_tell": 29}, "mean_difference": 6.82, "mean_absolute_difference_as_percent_of_the_mean_size": 1.7, "mean_absolute_difference_in_changes_between_members_as_percent_of_their_mean_size": 8.7}, "optB88-vdW against rev-vdW-DF2": {"on_each_member's_sign": {"agree": 11, "disagree": 0}, "on_each_pair's_order": {"agree": 26, "disagree": 0, "too_close_to_tell": 29}, "mean_difference": 2.27, "mean_absolute_difference_as_percent_of_the_mean_size": 0.6, "mean_absolute_difference_in_changes_between_members_as_percent_of_their_mean_size": 3.6}, "RPBE against rev-vdW-DF2": {"on_each_member's_sign": {"agree": 6, "disagree": 0}, "on_each_pair's_order": {"agree": 11, "disagree": 0, "too_close_to_tell": 4}, "mean_difference": 58.3, "mean_absolute_difference_as_percent_of_the_mean_size": 14.6, "mean_absolute_difference_in_changes_between_members_as_percent_of_their_mean_size": 53.4}}}, {"quantity": "the lowest temperature at which the precursor by itself goes on depositing if its carbon can also become graphite with no barrier, in K", "methods_and_checks": ["Our own mean-field simulations of thermal ALD on one face of the film, every 25 °C from 50 to 650 °C, with rate constants from plane-wave DFT: rev-vdW-DF2's structures and vibrations, and each functional's single points. Doses are 10 Pa of the precursor for 2 s and 100 Pa of each co-reactant for 10 s. optB88-vdW is close kin to rev-vdW-DF2, and RPBE has no dispersion, which can give a molecule a false barrier to landing. The model has only the film's own surface and buries free carbon only where a quantity says so, so it can miss the decomposition that ends a real window. It assumes that by-products never return, so that an uphill cycle can run, that a dose of Si or B limits itself, and that just one layer of a compound film can react in a cycle, and mixes freely. It also assumes that H and a co-reactant's own species don't crowd the precursor's, though in DFT's layers they do. Many windows rest on that, so a note gives rev-vdW-DF2's value with shared crowding where it differs. Each cycle has its own list of steps, whose choice can change a carbon-bearing precursor's growth hundreds of times, and decide whether there is any. A full layer can jam, since a step's products need their whole size in it, which can give a false lack of growth. Growth can be very sensitive to those sizes: making one residue 7% smaller cut one cycle's a hundredfold, and giving fragments that differ only in H their own sizes, in place of one, moved some onsets by over 200 K, in several functionals alike. Growth counts as the film's where it's near its composition, the precursor doesn't go on depositing with its residues, and no one foreign solid stays favoured, with over one atom a nm² of its foreign elements on the face, through all the doses (in unlimited growth, the precursor's) of the last cycle, or of most of the last ones where they swing. One usually is after some dose, so a real film may be impure. Growth doesn't count as self-limited where a longer dose of the precursor, or of a co-reactant with Al or Zn, was found to raise the deposit steeply, to several layers. All four functionals put every checked deposition from a halide, a carbonyl or RuO4 too far uphill, by about half of its enthalpy's mean size, so a lack of growth, or etching, may be false even where they agree. This model missed our pass mark against published processes (70% of each outcome right, and temperatures within 50 K, better than guessing their median and 75% in order). So did an earlier version, whose cases guided its changes. It ran at its own doses, on flat faces, and is fitted to no case, but wasn't built blind to any. Growth counted, self-limited or not, at any temperature that the paper tried, unless one foreign solid stayed favoured. The figures are rev-vdW-DF2's. Its new cases are too few for a pass. Of 6 processes that grew the metal, it grew it in 3, but all of those are just old cases with one more dose. In 6 that grew an oxide or a nitride, it grew no metal, but nothing else either. For 7 precursors, its temperatures of decomposition were a mean 219 K from the published ones (42% of the absolute temperature; +162 K with its sign), or 120 K (23%; +40 K) if their carbon can become graphite, against 85 K for guessing their median. Many of the published ones are only upper bounds, and one is disputed. On the old cases, which are no test of the changes, it grew the metal in 19 of the 24 that did (RPBE in 4, and rev-vdW-DF2 in 2 if every adsorbate crowds every other), and wrongly in 3 of the 11 that didn't. It was off by 78 K (16%; +58 K) in 18 lowest reported temperatures of growth, against 47 K for guessing, and by 267 K (50%; +255 K) in 8 of decomposition, or 126 K (24%; +37 K) with graphite, against 86 K. Temperatures outside 50 to 650 °C count as those ends, and without graphite 9 of the 15 precursors didn't decompose below 650 °C. Most of the processes that grew the metal burn the ligands of Ru, Rh or Ir, and none confirms the model's growth from a chloride, or of a silicide or an aluminide. The model also missed our pass mark on published processes for Co, Cu, Ni, Pt, W and four nitrides, with no silicide or aluminide among them. They were listed beforehand, but the model was then changed after runs on closely related cycles, and a few weren't calculated. In rev-vdW-DF2 it grew the metal in 13 of 15 that did (7 if every adsorbate crowds every other, and 4 in RPBE), though two of those were only a Cu precursor's own decomposition. The count stayed at 13 until more of nitrogen's steps were added, which made it 14, but that came after these results had been seen, so the gain is no test. It grew the metal in just 2 of 12 more that had been set aside as poorer tests. It grew a conducting nitride in 2 of 10 that did, and only from 450 °C. Of 28 that gave an oxide, another nitride or nothing, it wrongly grew the conductor in 11 (4 with that crowding), and nothing in 14. With O₂ or O₃ as the only co-reactant, all 12 processes of Co, Cu, Ni and W really gave oxides, but it gave the metal in 7. It was off by a mean 122 K (23% of the absolute temperature; +89 K with its sign) in 11 lowest reported temperatures of growth, most of all on the nitrides, against 79 K for guessing their median. In 11 temperatures of decomposition, many only bounds and none on Cu or Ni, it was off by 264 K (51%; +264 K), or 135 K (26%; +84 K) with graphite, against 66 K. Those figures count as 650 °C the 2 that didn't grow below that, and the 7 that didn't decompose (1 with graphite)."], "members": [{"member": "Ru(C6H6)(chd)", "note": "No temperature can be given in RPBE. With shared crowding, 598 K. The precursor's carbon has no sink in the model's main runs, so any that stays shuts the face, and limits the growth by assumption. A lack of deposition by the precursor alone, or a window's upper end, is therefore no sign that it's stable. In the other limit, if its carbon can also become graphite with no barrier, which may be too easy, the precursor alone first goes on depositing at 250 °C in rev-vdW-DF2. Only bare C atoms and chains become graphite, so any other fragments can jam the face, and delay that by over 100 K.", "rev-vdW-DF2": 523.0, "r²SCAN+rVV10": 473.0, "optB88-vdW": 573.0}, {"member": "Ru(CO)5", "note": "Perhaps lower in RPBE. Any metal from the precursor by itself grows at this compound face's rates, though it would soon cover the face, so such growth may be false. The precursor's carbon has no sink in the model's main runs, so any that stays shuts the face, and limits the growth by assumption. A lack of deposition by the precursor alone, or a window's upper end, is therefore no sign that it's stable. In the other limit, if its carbon can also become graphite with no barrier, which may be too easy, the precursor alone first goes on depositing at 125 °C in rev-vdW-DF2. Only bare C atoms and chains become graphite, so any other fragments can jam the face, and delay that by over 100 K.", "rev-vdW-DF2": 398.0, "r²SCAN+rVV10": 423.0, "optB88-vdW": 373.0, "RPBE": 323.0}, {"member": "Ru(EtCp)2", "note": "No temperature can be given in RPBE. The precursor's carbon has no sink in the model's main runs, so any that stays shuts the face, and limits the growth by assumption. A lack of deposition by the precursor alone, or a window's upper end, is therefore no sign that it's stable. In the other limit, if its carbon can also become graphite with no barrier, which may be too easy, the precursor alone first goes on depositing at 225 °C in rev-vdW-DF2. Only bare C atoms and chains become graphite, so any other fragments can jam the face, and delay that by over 100 K.", "rev-vdW-DF2": 498.0, "r²SCAN+rVV10": 573.0, "optB88-vdW": 498.0}, {"member": "Ru(Me-amd)2(CO)2", "note": "No temperature can be given in RPBE. As the precursor lands, a ligand already lets go of much of its hold on the metal, so its binding includes that, and its first barriers aren't those of the whole molecule. Whether a search finds such a form is partly chance, and can make similar precursors' binding differ by over 2 eV. The precursor's carbon has no sink in the model's main runs, so any that stays shuts the face, and limits the growth by assumption. A lack of deposition by the precursor alone, or a window's upper end, is therefore no sign that it's stable. In the other limit, if its carbon can also become graphite with no barrier, which may be too easy, the precursor alone first goes on depositing at 200 °C in rev-vdW-DF2. Only bare C atoms and chains become graphite, so any other fragments can jam the face, and delay that by over 100 K.", "rev-vdW-DF2": 473.0, "r²SCAN+rVV10": 498.0, "optB88-vdW": 473.0}, {"member": "Ru(acac)2(CO)2", "note": "No temperature can be given in RPBE. With shared crowding, 698 K. The precursor's carbon has no sink in the model's main runs, so any that stays shuts the face, and limits the growth by assumption. A lack of deposition by the precursor alone, or a window's upper end, is therefore no sign that it's stable. In the other limit, if its carbon can also become graphite with no barrier, which may be too easy, the precursor alone first goes on depositing at 450 °C in rev-vdW-DF2. Only bare C atoms and chains become graphite, so any other fragments can jam the face, and delay that by over 100 K.", "rev-vdW-DF2": 723.0, "r²SCAN+rVV10": 773.0, "optB88-vdW": 773.0}, {"member": "Ru(acac)3", "note": "No temperature can be given in RPBE. With shared crowding, 698 K. As the precursor lands, a ligand already lets go of much of its hold on the metal, so its binding includes that, and its first barriers aren't those of the whole molecule. Whether a search finds such a form is partly chance, and can make similar precursors' binding differ by over 2 eV. The precursor's carbon has no sink in the model's main runs, so any that stays shuts the face, and limits the growth by assumption. A lack of deposition by the precursor alone, or a window's upper end, is therefore no sign that it's stable. In the other limit, if its carbon can also become graphite with no barrier, which may be too easy, the precursor alone first goes on depositing at 500 °C in rev-vdW-DF2. Only bare C atoms and chains become graphite, so any other fragments can jam the face, and delay that by over 100 K.", "rev-vdW-DF2": 773.0, "r²SCAN+rVV10": 748.0, "optB88-vdW": 798.0}, {"member": "Ru(chd)(CO)3", "note": "Any metal from the precursor by itself grows at this compound face's rates, though it would soon cover the face, so such growth may be false. The precursor's carbon has no sink in the model's main runs, so any that stays shuts the face, and limits the growth by assumption. A lack of deposition by the precursor alone, or a window's upper end, is therefore no sign that it's stable. In the other limit, if its carbon can also become graphite with no barrier, which may be too easy, the precursor alone first goes on depositing at 175 °C in rev-vdW-DF2. Only bare C atoms and chains become graphite, so any other fragments can jam the face, and delay that by over 100 K.", "rev-vdW-DF2": 448.0, "r²SCAN+rVV10": 473.0, "optB88-vdW": 423.0, "RPBE": 448.0}, {"member": "Ru(dmbd)(CO)3", "note": "The precursor's carbon has no sink in the model's main runs, so any that stays shuts the face, and limits the growth by assumption. A lack of deposition by the precursor alone, or a window's upper end, is therefore no sign that it's stable. In the other limit, if its carbon can also become graphite with no barrier, which may be too easy, the precursor alone first goes on depositing at 175 °C in rev-vdW-DF2. Only bare C atoms and chains become graphite, so any other fragments can jam the face, and delay that by over 100 K.", "rev-vdW-DF2": 448.0, "r²SCAN+rVV10": 473.0, "optB88-vdW": 448.0, "RPBE": 523.0}, {"member": "Ru(tmm)(CO)3", "note": "With shared crowding, 448 K. The precursor's carbon has no sink in the model's main runs, so any that stays shuts the face, and limits the growth by assumption. A lack of deposition by the precursor alone, or a window's upper end, is therefore no sign that it's stable. In the other limit, if its carbon can also become graphite with no barrier, which may be too easy, the precursor alone first goes on depositing at 150 °C in rev-vdW-DF2. Only bare C atoms and chains become graphite, so any other fragments can jam the face, and delay that by over 100 K.", "rev-vdW-DF2": 423.0, "r²SCAN+rVV10": 423.0, "optB88-vdW": 423.0, "RPBE": 423.0}, {"member": "Ru3(CO)12", "note": "Perhaps lower in RPBE. Any metal from the precursor by itself grows at this compound face's rates, though it would soon cover the face, so such growth may be false. The precursor's carbon has no sink in the model's main runs, so any that stays shuts the face, and limits the growth by assumption. A lack of deposition by the precursor alone, or a window's upper end, is therefore no sign that it's stable. In the other limit, if its carbon can also become graphite with no barrier, which may be too easy, the precursor alone first goes on depositing at 150 °C in rev-vdW-DF2. Only bare C atoms and chains become graphite, so any other fragments can jam the face, and delay that by over 100 K.", "rev-vdW-DF2": 423.0, "r²SCAN+rVV10": 473.0, "optB88-vdW": 398.0, "RPBE": 323.0}, {"member": "RuCp2", "note": "No temperature can be given in RPBE. The precursor's carbon has no sink in the model's main runs, so any that stays shuts the face, and limits the growth by assumption. A lack of deposition by the precursor alone, or a window's upper end, is therefore no sign that it's stable. In the other limit, if its carbon can also become graphite with no barrier, which may be too easy, the precursor alone first goes on depositing at 250 °C in rev-vdW-DF2. Only bare C atoms and chains become graphite, so any other fragments can jam the face, and delay that by over 100 K.", "rev-vdW-DF2": 523.0, "r²SCAN+rVV10": 548.0, "optB88-vdW": 548.0}, {"member": "[RuCl2(CO)3]2", "note": "Any metal from the precursor by itself grows at this compound face's rates, though it would soon cover the face, so such growth may be false. The precursor's carbon has no sink in the model's main runs, so any that stays shuts the face, and limits the growth by assumption. A lack of deposition by the precursor alone, or a window's upper end, is therefore no sign that it's stable. In the other limit, if its carbon can also become graphite with no barrier, which may be too easy, the precursor alone first goes on depositing at 300 °C in rev-vdW-DF2. Only bare C atoms and chains become graphite, so any other fragments can jam the face, and delay that by over 100 K. RuCl3 (which is assumed to be as volatile as RuI3) leaves as fast as its vapour pressure in the model allows at 425 to 525 °C in rev-vdW-DF2; 375 to 625 °C in r²SCAN+rVV10; 425 to 500 °C in optB88-vdW. That rate is an upper bound, and the pressure can be several powers of ten off, so any etching, onset or end of growth there is unsure.", "rev-vdW-DF2": 573.0, "r²SCAN+rVV10": 648.0, "optB88-vdW": 598.0, "RPBE": 523.0}], "agreement": {"margin": 25.0, "all methods but RPBE": {"on_each_member's_sign": {"agree": 12, "disagree": 0}, "on_each_pair's_order": {"agree": 45, "disagree": 1, "too_close_to_tell": 20}}, "all methods": {"on_each_member's_sign": {"agree": 12, "disagree": 0}, "on_each_pair's_order": {"agree": 44, "disagree": 2, "too_close_to_tell": 20}}, "r²SCAN+rVV10 against rev-vdW-DF2": {"on_each_member's_sign": {"agree": 12, "disagree": 0}, "on_each_pair's_order": {"agree": 46, "disagree": 0, "too_close_to_tell": 20}, "mean_difference": 25.0, "mean_absolute_difference_as_percent_of_the_mean_size": 7.2, "mean_absolute_difference_in_changes_between_members_as_percent_of_their_mean_size": 32.4}, "optB88-vdW against rev-vdW-DF2": {"on_each_member's_sign": {"agree": 12, "disagree": 0}, "on_each_pair's_order": {"agree": 50, "disagree": 0, "too_close_to_tell": 16}, "mean_difference": 8.33, "mean_absolute_difference_as_percent_of_the_mean_size": 4.0, "mean_absolute_difference_in_changes_between_members_as_percent_of_their_mean_size": 24.1}, "RPBE against rev-vdW-DF2": {"on_each_member's_sign": {"agree": 6, "disagree": 0}, "on_each_pair's_order": {"agree": 6, "disagree": 0, "too_close_to_tell": 9}, "mean_difference": -25.0, "mean_absolute_difference_as_percent_of_the_mean_size": 11.1, "mean_absolute_difference_in_changes_between_members_as_percent_of_their_mean_size": 117.9}}}, {"quantity": "the width of the film's window of self-limited growth up to 400 °C, in K (25 for each temperature in it)", "methods_and_checks": ["Our own mean-field simulations of thermal ALD on one face of the film, every 25 °C from 50 to 650 °C, with rate constants from plane-wave DFT: rev-vdW-DF2's structures and vibrations, and each functional's single points. Doses are 10 Pa of the precursor for 2 s and 100 Pa of each co-reactant for 10 s. optB88-vdW is close kin to rev-vdW-DF2, and RPBE has no dispersion, which can give a molecule a false barrier to landing. The model has only the film's own surface and buries free carbon only where a quantity says so, so it can miss the decomposition that ends a real window. It assumes that by-products never return, so that an uphill cycle can run, that a dose of Si or B limits itself, and that just one layer of a compound film can react in a cycle, and mixes freely. It also assumes that H and a co-reactant's own species don't crowd the precursor's, though in DFT's layers they do. Many windows rest on that, so a note gives rev-vdW-DF2's value with shared crowding where it differs. Each cycle has its own list of steps, whose choice can change a carbon-bearing precursor's growth hundreds of times, and decide whether there is any. A full layer can jam, since a step's products need their whole size in it, which can give a false lack of growth. Growth can be very sensitive to those sizes: making one residue 7% smaller cut one cycle's a hundredfold, and giving fragments that differ only in H their own sizes, in place of one, moved some onsets by over 200 K, in several functionals alike. Growth counts as the film's where it's near its composition, the precursor doesn't go on depositing with its residues, and no one foreign solid stays favoured, with over one atom a nm² of its foreign elements on the face, through all the doses (in unlimited growth, the precursor's) of the last cycle, or of most of the last ones where they swing. One usually is after some dose, so a real film may be impure. Growth doesn't count as self-limited where a longer dose of the precursor, or of a co-reactant with Al or Zn, was found to raise the deposit steeply, to several layers. All four functionals put every checked deposition from a halide, a carbonyl or RuO4 too far uphill, by about half of its enthalpy's mean size, so a lack of growth, or etching, may be false even where they agree. This model missed our pass mark against published processes (70% of each outcome right, and temperatures within 50 K, better than guessing their median and 75% in order). So did an earlier version, whose cases guided its changes. It ran at its own doses, on flat faces, and is fitted to no case, but wasn't built blind to any. Growth counted, self-limited or not, at any temperature that the paper tried, unless one foreign solid stayed favoured. The figures are rev-vdW-DF2's. Its new cases are too few for a pass. Of 6 processes that grew the metal, it grew it in 3, but all of those are just old cases with one more dose. In 6 that grew an oxide or a nitride, it grew no metal, but nothing else either. For 7 precursors, its temperatures of decomposition were a mean 219 K from the published ones (42% of the absolute temperature; +162 K with its sign), or 120 K (23%; +40 K) if their carbon can become graphite, against 85 K for guessing their median. Many of the published ones are only upper bounds, and one is disputed. On the old cases, which are no test of the changes, it grew the metal in 19 of the 24 that did (RPBE in 4, and rev-vdW-DF2 in 2 if every adsorbate crowds every other), and wrongly in 3 of the 11 that didn't. It was off by 78 K (16%; +58 K) in 18 lowest reported temperatures of growth, against 47 K for guessing, and by 267 K (50%; +255 K) in 8 of decomposition, or 126 K (24%; +37 K) with graphite, against 86 K. Temperatures outside 50 to 650 °C count as those ends, and without graphite 9 of the 15 precursors didn't decompose below 650 °C. Most of the processes that grew the metal burn the ligands of Ru, Rh or Ir, and none confirms the model's growth from a chloride, or of a silicide or an aluminide. The model also missed our pass mark on published processes for Co, Cu, Ni, Pt, W and four nitrides, with no silicide or aluminide among them. They were listed beforehand, but the model was then changed after runs on closely related cycles, and a few weren't calculated. In rev-vdW-DF2 it grew the metal in 13 of 15 that did (7 if every adsorbate crowds every other, and 4 in RPBE), though two of those were only a Cu precursor's own decomposition. The count stayed at 13 until more of nitrogen's steps were added, which made it 14, but that came after these results had been seen, so the gain is no test. It grew the metal in just 2 of 12 more that had been set aside as poorer tests. It grew a conducting nitride in 2 of 10 that did, and only from 450 °C. Of 28 that gave an oxide, another nitride or nothing, it wrongly grew the conductor in 11 (4 with that crowding), and nothing in 14. With O₂ or O₃ as the only co-reactant, all 12 processes of Co, Cu, Ni and W really gave oxides, but it gave the metal in 7. It was off by a mean 122 K (23% of the absolute temperature; +89 K with its sign) in 11 lowest reported temperatures of growth, most of all on the nitrides, against 79 K for guessing their median. In 11 temperatures of decomposition, many only bounds and none on Cu or Ni, it was off by 264 K (51%; +264 K), or 135 K (26%; +84 K) with graphite, against 66 K. Those figures count as 650 °C the 2 that didn't grow below that, and the 7 that didn't decompose (1 with graphite)."], "members": [{"member": "Ru(C6H6)(chd)", "note": "The precursor's carbon has no sink in the model's main runs, so any that stays shuts the face, and limits the growth by assumption. A lack of deposition by the precursor alone, or a window's upper end, is therefore no sign that it's stable. In the other limit, if its carbon can also become graphite with no barrier, which may be too easy, the precursor alone first goes on depositing at 250 °C in rev-vdW-DF2. Only bare C atoms and chains become graphite, so any other fragments can jam the face, and delay that by over 100 K. At 375 °C in r²SCAN+rVV10; 325 °C in optB88-vdW, where no growth is given, Ru starts to deposit within 200 more cycles, though perhaps not as the pure film. A functional was run so long at one temperature at most, so growth may start late at others too. At 400 °C in r²SCAN+rVV10 the cycles don't settle, but swing, and their mean is given. Such swings need the model's uniform layer, and may not be real.", "rev-vdW-DF2": 0.0, "r²SCAN+rVV10": 0.0, "optB88-vdW": 0.0, "RPBE": 0.0}, {"member": "Ru(CO)5", "note": "Any metal from the precursor by itself grows at this compound face's rates, though it would soon cover the face, so such growth may be false. The precursor's carbon has no sink in the model's main runs, so any that stays shuts the face, and limits the growth by assumption. A lack of deposition by the precursor alone, or a window's upper end, is therefore no sign that it's stable. In the other limit, if its carbon can also become graphite with no barrier, which may be too easy, the precursor alone first goes on depositing at 125 °C in rev-vdW-DF2. Only bare C atoms and chains become graphite, so any other fragments can jam the face, and delay that by over 100 K.", "rev-vdW-DF2": 0.0, "r²SCAN+rVV10": 0.0, "optB88-vdW": 0.0, "RPBE": 0.0}, {"member": "Ru(EtCp)2", "note": "The precursor's carbon has no sink in the model's main runs, so any that stays shuts the face, and limits the growth by assumption. A lack of deposition by the precursor alone, or a window's upper end, is therefore no sign that it's stable. In the other limit, if its carbon can also become graphite with no barrier, which may be too easy, the precursor alone first goes on depositing at 225 °C in rev-vdW-DF2. Only bare C atoms and chains become graphite, so any other fragments can jam the face, and delay that by over 100 K.", "rev-vdW-DF2": 0.0, "r²SCAN+rVV10": 0.0, "optB88-vdW": 0.0, "RPBE": 0.0}, {"member": "Ru(Me-amd)2(CO)2", "note": "With shared crowding, 100 K. As the precursor lands, a ligand already lets go of much of its hold on the metal, so its binding includes that, and its first barriers aren't those of the whole molecule. Whether a search finds such a form is partly chance, and can make similar precursors' binding differ by over 2 eV. The precursor's carbon has no sink in the model's main runs, so any that stays shuts the face, and limits the growth by assumption. A lack of deposition by the precursor alone, or a window's upper end, is therefore no sign that it's stable. In the other limit, if its carbon can also become graphite with no barrier, which may be too easy, the precursor alone first goes on depositing at 200 °C in rev-vdW-DF2. Only bare C atoms and chains become graphite, so any other fragments can jam the face, and delay that by over 100 K. At 200 °C in r²SCAN+rVV10 the cycles don't settle, but swing, and their mean is given. Such swings need the model's uniform layer, and may not be real.", "rev-vdW-DF2": 0.0, "r²SCAN+rVV10": 0.0, "optB88-vdW": 0.0, "RPBE": 0.0}, {"member": "Ru(acac)2(CO)2", "note": "With shared crowding, 25 K. The precursor's carbon has no sink in the model's main runs, so any that stays shuts the face, and limits the growth by assumption. A lack of deposition by the precursor alone, or a window's upper end, is therefore no sign that it's stable. In the other limit, if its carbon can also become graphite with no barrier, which may be too easy, the precursor alone first goes on depositing at 450 °C in rev-vdW-DF2. Only bare C atoms and chains become graphite, so any other fragments can jam the face, and delay that by over 100 K.", "rev-vdW-DF2": 0.0, "r²SCAN+rVV10": 0.0, "optB88-vdW": 0.0, "RPBE": 0.0}, {"member": "Ru(acac)3", "note": "With shared crowding, 25 K. As the precursor lands, a ligand already lets go of much of its hold on the metal, so its binding includes that, and its first barriers aren't those of the whole molecule. Whether a search finds such a form is partly chance, and can make similar precursors' binding differ by over 2 eV. The precursor's carbon has no sink in the model's main runs, so any that stays shuts the face, and limits the growth by assumption. A lack of deposition by the precursor alone, or a window's upper end, is therefore no sign that it's stable. In the other limit, if its carbon can also become graphite with no barrier, which may be too easy, the precursor alone first goes on depositing at 500 °C in rev-vdW-DF2. Only bare C atoms and chains become graphite, so any other fragments can jam the face, and delay that by over 100 K. In rev-vdW-DF2 at 350 to 400 °C a dose converts or removes nearly all of the main solid in the one layer within reach, so with a deeper reach it might go on.", "rev-vdW-DF2": 0.0, "r²SCAN+rVV10": 0.0, "optB88-vdW": 0.0, "RPBE": 0.0}, {"member": "Ru(chd)(CO)3", "note": "Any metal from the precursor by itself grows at this compound face's rates, though it would soon cover the face, so such growth may be false. The precursor's carbon has no sink in the model's main runs, so any that stays shuts the face, and limits the growth by assumption. A lack of deposition by the precursor alone, or a window's upper end, is therefore no sign that it's stable. In the other limit, if its carbon can also become graphite with no barrier, which may be too easy, the precursor alone first goes on depositing at 175 °C in rev-vdW-DF2. Only bare C atoms and chains become graphite, so any other fragments can jam the face, and delay that by over 100 K. At 350 to 400 °C in rev-vdW-DF2; 350 to 400 °C in r²SCAN+rVV10; 350 and 400 °C in optB88-vdW the cycles don't settle, but swing, and their mean is given. Such swings need the model's uniform layer, and may not be real.", "rev-vdW-DF2": 0.0, "r²SCAN+rVV10": 0.0, "optB88-vdW": 0.0, "RPBE": 0.0}, {"member": "Ru(dmbd)(CO)3", "note": "The precursor's carbon has no sink in the model's main runs, so any that stays shuts the face, and limits the growth by assumption. A lack of deposition by the precursor alone, or a window's upper end, is therefore no sign that it's stable. In the other limit, if its carbon can also become graphite with no barrier, which may be too easy, the precursor alone first goes on depositing at 175 °C in rev-vdW-DF2. Only bare C atoms and chains become graphite, so any other fragments can jam the face, and delay that by over 100 K.", "rev-vdW-DF2": 0.0, "r²SCAN+rVV10": 0.0, "optB88-vdW": 0.0, "RPBE": 0.0}, {"member": "Ru(tmm)(CO)3", "note": "With shared crowding, 0 K. The precursor's own deposition leaves 0 K of rev-vdW-DF2's window if its carbon can also become graphite with no barrier. At 400 °C rev-vdW-DF2 favours solid C after Ru(tmm)(CO)3, by 1.08 eV an atom; and C after Al(CH3)3, by 2.20 eV an atom. The model keeps such atoms on top, for another dose to remove, so a real film may be less pure, or that solid. The precursor's carbon has no sink in the model's main runs, so any that stays shuts the face, and limits the growth by assumption. A lack of deposition by the precursor alone, or a window's upper end, is therefore no sign that it's stable. In the other limit, if its carbon can also become graphite with no barrier, which may be too easy, the precursor alone first goes on depositing at 150 °C in rev-vdW-DF2. Only bare C atoms and chains become graphite, so any other fragments can jam the face, and delay that by over 100 K. In rev-vdW-DF2 at 250 to 375 °C a dose converts or removes nearly all of the main solid in the one layer within reach, so with a deeper reach it might go on.", "rev-vdW-DF2": 25.0, "r²SCAN+rVV10": 50.0, "optB88-vdW": 50.0, "RPBE": 0.0}, {"member": "Ru3(CO)12", "note": "Any metal from the precursor by itself grows at this compound face's rates, though it would soon cover the face, so such growth may be false. The precursor's carbon has no sink in the model's main runs, so any that stays shuts the face, and limits the growth by assumption. A lack of deposition by the precursor alone, or a window's upper end, is therefore no sign that it's stable. In the other limit, if its carbon can also become graphite with no barrier, which may be too easy, the precursor alone first goes on depositing at 150 °C in rev-vdW-DF2. Only bare C atoms and chains become graphite, so any other fragments can jam the face, and delay that by over 100 K.", "rev-vdW-DF2": 0.0, "r²SCAN+rVV10": 0.0, "optB88-vdW": 0.0, "RPBE": 0.0}, {"member": "RuCl4", "note": "With shared crowding, 0 K. At 200 °C rev-vdW-DF2 favours solid C after Al(CH3)3, by 1.46 eV an atom; and C after H2, by 0.05 eV an atom. The model keeps such atoms on top, for another dose to remove, so a real film may be less pure, or that solid. Any metal from the precursor by itself grows at this compound face's rates, though it would soon cover the face, so such growth may be false. No calculated solid limits how fast AlHCl2 can leave, so that volatility is assumed. RuCl3 (which is assumed to be as volatile as RuI3) leaves as fast as its vapour pressure in the model allows at 400 to 600 °C in rev-vdW-DF2; 350 to 600 °C in r²SCAN+rVV10; 425 to 650 °C in optB88-vdW. That rate is an upper bound, and the pressure can be several powers of ten off, so any etching, onset or end of growth there is unsure. Each functional takes free RuCl4 at its own lowest spin, with 0 unpaired electrons in rev-vdW-DF2, but 4 in r²SCAN+rVV10. On the face they all began from rev-vdW-DF2's spin, so one that favours another may bind it too weakly, by up to several tenths of an eV. In rev-vdW-DF2 at 200 °C more of the metal goes into Ru2Al3 than into RuAl. It counts as the film because the whole deposit is within 9 at.% of its composition. At 75 °C in optB88-vdW, where no growth is given, Ru starts to deposit within 200 more cycles, though perhaps not as the pure film. A functional was run so long at one temperature at most, so growth may start late at others too. At 50 °C in RPBE the cycles don't settle, but swing, and their mean is given. Such swings need the model's uniform layer, and may not be real. In rev-vdW-DF2 at 150 to 400 °C a dose converts or removes nearly all of the main solid in the one layer within reach, so with a deeper reach it might go on.", "rev-vdW-DF2": 50.0, "r²SCAN+rVV10": 25.0, "optB88-vdW": 75.0, "RPBE": 0.0}, {"member": "RuCp2", "note": "With shared crowding, 0 K. The precursor's own deposition leaves 0 K of rev-vdW-DF2's window if its carbon can also become graphite with no barrier. At 375 °C rev-vdW-DF2 favours solid C after RuCp2, by 1.04 eV an atom; and C after Al(CH3)3, by 1.68 eV an atom. The model keeps such atoms on top, for another dose to remove, so a real film may be less pure, or that solid. The precursor's carbon has no sink in the model's main runs, so any that stays shuts the face, and limits the growth by assumption. A lack of deposition by the precursor alone, or a window's upper end, is therefore no sign that it's stable. In the other limit, if its carbon can also become graphite with no barrier, which may be too easy, the precursor alone first goes on depositing at 250 °C in rev-vdW-DF2. Only bare C atoms and chains become graphite, so any other fragments can jam the face, and delay that by over 100 K.", "rev-vdW-DF2": 100.0, "r²SCAN+rVV10": 0.0, "optB88-vdW": 0.0, "RPBE": 0.0}, {"member": "RuF5", "note": "AlF or AlF3 or RuF4 (which is assumed to be as volatile as RhF4) leaves as fast as its vapour pressure in the model allows at 100 to 125 and 325 to 500 °C in rev-vdW-DF2; 175 to 200 and 425 to 650 °C in r²SCAN+rVV10; 150 to 175, 325 to 350 and 425 to 550 °C in optB88-vdW; 150 to 200 °C in RPBE. That rate is an upper bound, and the pressure can be several powers of ten off, so any etching, onset or end of growth there is unsure. At 375 to 400 °C in r²SCAN+rVV10; 150 °C in RPBE the cycles don't settle, but swing, and their mean is given. Such swings need the model's uniform layer, and may not be real. In rev-vdW-DF2 at 325 and 375 to 400 °C a dose converts or removes nearly all of the main solid in the one layer within reach, so with a deeper reach it might go on.", "rev-vdW-DF2": 0.0, "r²SCAN+rVV10": 0.0, "optB88-vdW": 0.0, "RPBE": 0.0}, {"member": "RuH2(PF3)4", "note": "Any metal from the precursor by itself grows at this compound face's rates, though it would soon cover the face, so such growth may be false.", "rev-vdW-DF2": 0.0, "r²SCAN+rVV10": 0.0, "optB88-vdW": 0.0, "RPBE": 0.0}, {"member": "RuO4", "note": "RuO3 leaves as fast as its vapour pressure in the model allows at 425 to 450 °C in rev-vdW-DF2; 625 to 650 °C in r²SCAN+rVV10; 450 to 475 and 525 °C in optB88-vdW. That rate is an upper bound, and the pressure can be several powers of ten off, so any etching, onset or end of growth there is unsure. At 350 to 400 °C in rev-vdW-DF2; 250 to 325 °C in r²SCAN+rVV10; 375 to 400 °C in optB88-vdW the cycles don't settle, but swing, and their mean is given. Such swings need the model's uniform layer, and may not be real. In rev-vdW-DF2 at 300 to 400 °C a dose converts or removes nearly all of the main solid in the one layer within reach, so with a deeper reach it might go on. Near or below the simulated amounts of O*, DFT's layers rebuild the face or react, so their saturation is unsure, and a real face may go on reacting.", "rev-vdW-DF2": 0.0, "r²SCAN+rVV10": 0.0, "optB88-vdW": 0.0, "RPBE": 0.0}, {"member": "[RuCl2(CO)3]2", "note": "Any metal from the precursor by itself grows at this compound face's rates, though it would soon cover the face, so such growth may be false. The precursor's carbon has no sink in the model's main runs, so any that stays shuts the face, and limits the growth by assumption. A lack of deposition by the precursor alone, or a window's upper end, is therefore no sign that it's stable. In the other limit, if its carbon can also become graphite with no barrier, which may be too easy, the precursor alone first goes on depositing at 300 °C in rev-vdW-DF2. Only bare C atoms and chains become graphite, so any other fragments can jam the face, and delay that by over 100 K. AlCl3 or RuCl3 (which is assumed to be as volatile as RuI3) leaves as fast as its vapour pressure in the model allows at 425 to 525 °C in rev-vdW-DF2; 375 to 625 °C in r²SCAN+rVV10; 50 and 425 to 500 °C in optB88-vdW. That rate is an upper bound, and the pressure can be several powers of ten off, so any etching, onset or end of growth there is unsure. Growth counts as self-limited at 300 to 350 °C in RPBE, but may not be saturated, since at up to 100 K less the deposit rises steeply with a longer dose. At 175 °C in rev-vdW-DF2; 225 °C in r²SCAN+rVV10 the cycles don't settle, but swing, and their mean is given. Such swings need the model's uniform layer, and may not be real. In rev-vdW-DF2 at 150 to 400 °C a dose converts or removes nearly all of the main solid in the one layer within reach, so with a deeper reach it might go on.", "rev-vdW-DF2": 0.0, "r²SCAN+rVV10": 25.0, "optB88-vdW": 0.0, "RPBE": 0.0}], "agreement": {"margin": 25.0, "all methods but RPBE": {"on_each_member's_sign": {"agree": 0, "disagree": 0, "too_close_to_tell": 16}, "on_each_pair's_order": {"agree": 0, "disagree": 2, "too_close_to_tell": 118}}, "all methods": {"on_each_member's_sign": {"agree": 0, "disagree": 0, "too_close_to_tell": 16}, "on_each_pair's_order": {"agree": 0, "disagree": 2, "too_close_to_tell": 118}}, "r²SCAN+rVV10 against rev-vdW-DF2": {"on_each_member's_sign": {"agree": 0, "disagree": 0, "too_close_to_tell": 16}, "on_each_pair's_order": {"agree": 0, "disagree": 1, "too_close_to_tell": 119}, "mean_difference": -4.69, "mean_absolute_difference_as_percent_of_the_mean_size": null, "mean_absolute_difference_in_changes_between_members_as_percent_of_their_mean_size": null}, "optB88-vdW against rev-vdW-DF2": {"on_each_member's_sign": {"agree": 1, "disagree": 0, "too_close_to_tell": 15}, "on_each_pair's_order": {"agree": 13, "disagree": 2, "too_close_to_tell": 105}, "mean_difference": -3.12, "mean_absolute_difference_as_percent_of_the_mean_size": null, "mean_absolute_difference_in_changes_between_members_as_percent_of_their_mean_size": null}, "RPBE against rev-vdW-DF2": {"on_each_member's_sign": {"agree": 0, "disagree": 0, "too_close_to_tell": 16}, "on_each_pair's_order": {"agree": 0, "disagree": 0, "too_close_to_tell": 120}, "mean_difference": -10.9, "mean_absolute_difference_as_percent_of_the_mean_size": null, "mean_absolute_difference_in_changes_between_members_as_percent_of_their_mean_size": null}}}]}